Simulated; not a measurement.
{"formula": "AcCmZr2O7", "space_group": "Imma", "property": "effective masses", "method": {"name": "r²SCAN without spin–orbit coupling or phonons, as the bare bands' conductivity masses, averaged over each edge's carriers at 300 K", "program": "The DFT code and BoltzTraP2 26.3.1"}, "notes": ["A carrier's mass is the harmonic mean over directions.", "The distance to the next band is the least at one k-point, among the states within 0.1 eV of the edge.", "The moments are held in their order, which a real crystal may have lost at 300 K. Another order, even of nearly the same energy, can halve or double a heavy mass.", "In reality an actinide's 5f bands are much changed by spin–orbit coupling and by correlation, which are left out, so the figures for any edge that is made of them are only a rough guide.", "Coordinates of k are in the reciprocal axes of the conventional cell.", "The remaining notes are on the crystal's structure and ground state.", "Nearly all the compounds of Cm from which the hull is built are copies of like elements' compounds, so a missing competing phase is likelier than usual.", "The gap in r²SCAN is typically 20 to 30% too narrow, by our tests.", "With spin–orbit coupling a gap in r²SCAN is usually too narrow, so it needn't be nearer the real one than the gap without.", "r²SCAN can choose the wrong magnetic order, or give one to a crystal that really has none."], "caution": "Some of these results are doubtful; see the notes after them.", "structure": {"cell": {"a": 7.658, "b": 7.669, "c": 10.861}, "sites": [["Ac", "4c", 0.25, 0.25, 0.25], ["Cm", "4a", 0, 0, 0], ["Zr", "4b", 0, 0, 0.5], ["Zr", "4d", 0.25, 0.25, 0.75], ["O", "4e", 0, 0.25, 0.1132], ["O", "4e", 0, 0.25, 0.4203], ["O", "4e", 0, 0.25, 0.8306], ["O", "16j", 0.208, 0.0457, 0.6232]], "relaxed_in": "r²SCAN", "starting_structure": "a guess, made by putting other elements into another crystal's structure, with its cell estimated from like compounds, by learned potentials and a fit to DFT's volumes"}, "values": {"electron_mass_mₑ": 0.66, "electron_masses_by_direction_mₑ": {"along a": 0.61, "along c": 0.66, "along b": 0.71}, "electron_density_of_states_mass_mₑ": 0.62, "effective_density_of_conduction_states_at_300_K_per_cm3": 1.2e+19, "conduction_bottom_at": "Γ", "distance_to_the_next_conduction_band_of_its_spin_eV": 0.45, "hole_mass_mₑ": 8.2, "hole_masses_by_direction_mₑ": {"along a": 6.5, "along c": 7.0, "along b": 14}, "hole_density_of_states_mass_mₑ": 12, "effective_density_of_valence_states_at_300_K_per_cm3": 1.1e+21, "valence_top_at": "near k = (0.28, 0.48, 0.5)", "distance_to_the_next_valence_band_of_its_spin_eV": 0.36}, "ground_state": {"method": "r²SCAN", "program": "dft", "energy_above_hull_meV_per_atom": 3, "magnetic_order": "antiferromagnetic"}, "notes_on_the_results": {"on_the_method": {"known_error": "We have no test on magnets or on bands as narrow as its holes', whose masses depend strongly on the functional, and whose real carriers often hop as small polarons."}}, "run_times": {"this_property": ["r²SCAN single point with band energies, 6 runs (22 atoms, 5×5×5 k-mesh, spin-polarised): from 39 s (bands at 58 k-points) to 3.4 min (bands at 320 k-points) on 16 vCPUs, summing to 12 min.", "BoltzTraP2, band interpolation and Boltzmann transport (22 atoms, 10 bands, 426 irreducible k-points): 9 s on 4 vCPUs (AMD EPYC).", "Together these used 3.3 vCPU-hours."]}}